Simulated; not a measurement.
{"formula": "Mg3ZrIr4", "space_group": "P4/mmm", "property": "orbital make-up of the electronic states", "method": {"name": "r²SCAN, with Löwdin's projections of the states", "program": "our DFT code", "known_error": "In our tests on 61 crystals, our DFT code and VASP agreed within 0.05 eV on a centre and 1 point on a share nine times in ten, but another choice of orbitals often changes a share by 10 to 60% of itself, and typically moves a centre by 0.1 eV, or by 0.3 for an early metal's d and 0.7 for a metal's p."}, "notes": ["Our DFT code projects the states on free atoms' orbitals, made orthogonal by Löwdin's method, and our own script averages over energy, so counts and shares are approximate.", "A shell's centre is the mean energy of the middle 80% of its filled states, over all its element's atoms, and its marks are the means around their 10% and 90% points. Its count includes its share of the bonds, so a formally empty shell has one too.", "Energies are from the Fermi level, and states are counted down to −12 eV, or −17 for Zr 4d. A shell may have gaps between its marks, so its centre is a mean and needn't be a level. Weight in a distant band can pull a mark far out, and the centre too.", "Densities of states are of both spins, and are converged to about 5%, except beside narrow peaks and in dips. Those at the Fermi level are averaged over about 0.1 eV, so beside a steep edge they take in its tail.", "The rest of the states lies in shells that aren't named, such as most elements' outer s, or in no orbital, as between the atoms. Most metals' empty p shells aren't projected on, so their neighbours' counts and shares take in part of that weight.", "These states are calculated without spin–orbit coupling, which would split Ir 5d."], "structure": {"cell": {"a": 4.441, "c": 6.274}, "sites": [["Mg", "1a", 0, 0, 0], ["Mg", "1b", 0, 0, 0.5], ["Mg", "1c", 0.5, 0.5, 0], ["Zr", "1d", 0.5, 0.5, 0.5], ["Ir", "4i", 0, 0.5, 0.2445]], "relaxed_in": "r²SCAN", "starting_structure": "a guess, made by putting other elements into another crystal's structure, and relaxing or resizing it with learned potentials"}, "values": {"filled_shells": {"Zr 4d": {"electrons_per_atom": 3.1, "centre_eV": -3.02, "lower_mark_eV": -4.8, "upper_mark_eV": -0.8}, "Ir 5d": {"electrons_per_atom": 8.4, "centre_eV": -2.33, "lower_mark_eV": -4.1, "upper_mark_eV": -0.8}}, "states_at_the_fermi_level_per_eV_per_atom": 0.32, "mean_states_per_eV_per_atom_in_ranges_from_the_fermi_level": {"−1.5 to 0 eV": 1.01, "−0.3 to 0 eV": 0.39, "0 to 0.3 eV": 0.28, "0 to 1.5 eV": 0.21}, "shares_at_the_fermi_level_percent": {"Ir 5d": 50, "Zr 4d": 13, "the rest": 37}, "states_at_the_fermi_level_per_eV_per_atom_of_its_element": {"Zr 4d": 0.33, "Ir 5d": 0.32}}, "ground_state": {"method": "r²SCAN", "program": "our DFT code", "energy_above_hull_meV_per_atom": 7, "magnetic_order": "none"}, "notes_on_the_results": {"notes": ["Within 1.5 eV of the Fermi level the density of states, per eV and atom and averaged over about 0.1 eV, is highest (1.69) at −1.30 eV. Within 1.5 eV of the Fermi level it is lowest (0.14) at +0.95 eV."]}, "run_times": {"this_property": ["Our DFT code, r²SCAN single point with density of states (8 atoms, 384 k-points, 2,475-point k-mesh for the density of states): 15 s on 16 vCPUs (AMD EPYC)."]}}